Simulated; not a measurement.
{"material": "P6₃/mmc WS₂(0001) on R-3m KTbS₂(0001)", "family": "junctions of semiconductors and insulators", "design": {"substrate": "KTbS2", "film": "WS2", "fit": 1}, "method": "One abrupt interface between two stoichiometric slabs in vacuum, at 0 K, with the film strained to the substrate. Indices are on the axes of each space group's standard setting. Each crystal was relaxed beforehand in r²SCAN+rVV10 in VASP. The learned potential PET-MAD ranked its faces and endings, and with D3 chose the arrangement, and but for magnetic metals and some other magnets set the film's thinning and inner displacements and each slab's far face, which DFT holds as they are. r²SCAN+rVV10 in our DFT code (PAW, 480 eV, dipole correction) relaxed up to 6 Å on each side of the interface, and the same atoms of each slab alone, for up to three pairs of endings. The values are those of the pair with the highest work of separation less the cost of its two cuts, which is the potential's less what the bare slabs gain in DFT. Band edges are those of the unstrained bulk crystals in HSE06, plus any spin–orbit shift from r²SCAN in VASP, lined up by the atoms' potentials in each slab's middle, and followed to the interface along any field there.", "check_against_measurements": {"summary": "The valence offsets were compared with published measurements on 103 pairs, whatever face was measured, and the conduction offsets on 40, many of them derived from measured gaps. They were 0.91 and 0.93 eV off (root mean square). Half of the valence offsets were within 0.38 eV, but 19 missed by over 1 eV, and the worst by 3.9 eV. Sorted afterwards, those with a face that is said to be made neutral by a partly filled plane, or with a warning of a field, did no better than predicting no change, and those with a gap of over 6 eV were about 1.2 eV off. The work and the dipole are unchecked. About a fifth of the library was added after this comparison: most of its magnets, ordered alloys and semimetals, every crystal of over 24 atoms, and those with Pr, Nd or a noble gas.", "properties": {"valence offset": {"bar": "missed, with a mean error in a change of 0.92 eV, against a bar of 0.35 and 1.76 for predicting no change", "least_change_taken_as_resolved": "0.95 eV"}, "conduction offset": {"bar": "missed, with a mean error in a change of 0.70 eV, against a bar of 0.35 and 1.42 for predicting no change", "least_change_taken_as_resolved": "0.95 eV"}}}, "known_limit": "Where our DFT code holds a lanthanide's 4f shell in the core, it uses pslibrary's PAW files with an added f projector. That projector was set by agreement with VASP, so a repeat in VASP isn't wholly independent.", "warnings": ["The 4f electrons of Tb are held in the core, as for a trivalent atom, by pslibrary's PAW files with an added f projector that was set by agreement with VASP.", "Nothing tests how far the two crystals would react in time, or whether this interface could be grown. Other faces, endings or oxygen contents can give very different values."], "caution": "Some of these results are doubtful; see the notes after them.", "substrate": {"formula": "KTbS2", "space_group": "R-3m", "lattice_lengths_A": [4.038, 4.038, 21.829], "face": "(0001)", "cells_in_the_ending": 2, "outer_planes_before_relaxing": "K, S₂ at 2.1 Å", "on_the_relaxed_bare_face": "each element's outermost atom lies at a depth of 0.0 Å for K, 1.8 Å for S and 3.3 Å for Tb", "hse06_gap_eV": 3.14, "r2scan_rvv10_gap_without_spin_orbit_coupling_eV": 2.6, "spin_orbit_coupling_included": true, "bare_ionisation_energy_eV": 2.39, "bare_electron_affinity_eV": -0.75}, "film": {"formula": "WS2", "space_group": "P6_3/mmc", "lattice_lengths_A": [3.167, 3.167, 12.419], "face": "(0001)", "cells_in_the_ending": 1, "outer_planes_before_relaxing": "S, W at 1.6 Å", "on_the_relaxed_bare_face": "each element's outermost atom lies at a depth of 0.0 Å for S and 1.6 Å for W", "note": "The lattice lengths are the unstrained crystal's, and the bare levels the strained film's.", "hse06_gap_eV": 1.5, "r2scan_rvv10_gap_without_spin_orbit_coupling_eV": 1.11, "spin_orbit_coupling_included": true, "bare_ionisation_energy_eV": 5.25, "bare_electron_affinity_eV": 3.74}, "fit": "7 cells of WS₂(0001) on 4 of KTbS₂(0001), with [41-50] along [1-210], in 56.5 Å² and 132 atoms; the film is strained by −3.6% and −3.6% in the plane and +2.4% along its normal", "values": {"valence_offset_eV": -0.68, "conduction_offset_eV": -2.31, "work_of_separation_J_per_m2": 0.26, "shortest_distance_across_A": 3.13, "interface_dipole_eV": 2.18, "alignment": "staggered (type II), with the lower conduction edge in WS₂ and the higher valence edge in KTbS₂"}, "standard_errors": {}, "definitions": {"valence_offset_eV": "The film's valence edge less the substrate's.", "conduction_offset_eV": "The film's conduction edge less the substrate's.", "work_of_separation_J_per_m2": "The energy to part the interface into two relaxed slabs, with the film still strained.", "shortest_distance_across_A": "The shortest distance between an atom of the substrate and one of the film.", "interface_dipole_eV": "How far joining raises the film's levels against the substrate's, from where a common vacuum level puts them."}, "search": ["the learned potential PET-MAD, with D3's dispersion, relaxed 32 placings, and has a work of separation of 0.56 J/m² for this one", "KTbS₂(0001) is made neutral by a partly filled outer plane, and ends, before relaxing and in 2 cells of its face, in K, S₂ at 2.1 Å", "WS₂ ends, before relaxing and in one cell of its face, in S, W at 1.6 Å", "the potential has no spin, and was given Y in place of Tb"], "other_endings": [], "bonding": "shortest distance across 3.13 Å (S–K, the film's atom first); contacts within 1.17 times their covalent radii and 0.7 Å of both atoms' shortest: S–K 10.6 per nm² at 3.13–3.46 Å", "structure": {"cell_A": [[-8.076, 0.0, 0.0], [4.038, -6.994, 0.0], [0.0, 0.0, 60.48]], "symbols": "K S S Tb Tb S S K K S S Tb Tb S S K K S S Tb Tb S S K K S S Tb Tb S S K K S S Tb Tb S S K K S S Tb Tb S S K S W S S W S S W S S W S S W S S W S S W S S W S S W S S W S S W S S W S S W S S W S S W S S W S S W S S W S S W S S W S S W S S W S S W S S W S S W S S W S S W S S W S", "substrate_atoms": 48, "positions_from_the_learned_potential_A": [[-2.05, -3.51, 7.24], [-4.03, -4.66, 9.11], [-0.01, -4.67, 9.07], [0.02, -2.32, 10.54], [-2.04, -5.84, 10.59], [-2.0, -3.49, 12.05], [2.0, -3.51, 12.05], [0.0, -4.66, 14.18], [-4.04, -4.66, 14.18], [-2.02, -5.83, 16.33], [0.0, -2.33, 16.33], [-4.04, -6.99, 17.82], [-2.02, -3.5, 17.82], [-0.0, -4.66, 19.31], [-4.04, -4.66, 19.31], [0.0, -2.33, 21.46], [-2.02, -5.83, 21.46], [-2.03, -3.51, 23.51], [-4.02, -6.99, 23.52], [-4.05, -4.68, 25.07], [0.01, -4.66, 25.03], [-0.03, -2.34, 26.48], [-2.0, -5.83, 26.51], [-2.08, -3.5, 28.44], [-4.07, -0.02, 7.24], [-6.05, -1.16, 9.11], [-2.03, -1.17, 9.07], [2.03, -5.82, 10.54], [-4.06, -2.34, 10.59], [0.02, -6.98, 12.05], [-0.02, -0.01, 12.05], [-2.02, -1.17, 14.18], [-6.06, -1.17, 14.18], [-4.04, -2.33, 16.33], [2.02, -5.83, 16.33], [-6.06, -3.5, 17.82], [0.0, -6.99, 17.82], [-2.02, -1.17, 19.31], [-6.06, -1.17, 19.31], [2.02, -5.83, 21.46], [-4.04, -2.33, 21.46], [-4.06, -0.01, 23.52], [-6.05, -3.49, 23.53], [-6.08, -1.19, 25.09], [-2.01, -1.16, 25.02], [2.02, -5.83, 26.44], [-4.03, -2.33, 26.49], [0.13, -6.99, 28.42], [-4.08, -3.08, 53.24], [-5.82, -2.75, 51.64], [-4.09, -3.08, 50.04], [-5.81, -2.75, 46.97], [-4.08, -3.09, 45.37], [-5.81, -2.76, 43.77], [-4.08, -3.09, 40.61], [-5.81, -2.76, 39.01], [-4.08, -3.09, 37.41], [-5.81, -2.74, 34.35], [-4.09, -3.08, 32.74], [-5.81, -2.74, 31.13], [-1.2, -2.08, 53.24], [-2.93, -1.75, 51.64], [-1.2, -2.08, 50.04], [-2.93, -1.76, 46.97], [-1.2, -2.09, 45.37], [-2.93, -1.76, 43.77], [-1.2, -2.09, 40.61], [-2.93, -1.76, 39.01], [-1.2, -2.09, 37.41], [-2.93, -1.74, 34.34], [-1.19, -2.07, 32.74], [-2.93, -1.74, 31.14], [-3.51, -0.08, 53.24], [-1.2, -6.75, 51.64], [-3.51, -0.09, 50.04], [-1.2, -6.75, 46.97], [-3.51, -0.09, 45.37], [-1.2, -6.75, 43.77], [-3.51, -0.09, 40.61], [-1.2, -6.75, 39.01], [-3.51, -0.09, 37.41], [-1.2, -6.74, 34.34], [-3.5, -0.08, 32.74], [-1.21, -6.74, 31.16], [-6.39, -1.08, 53.24], [-0.05, -0.75, 51.64], [-6.39, -1.09, 50.04], [-0.04, -0.76, 46.97], [-6.39, -1.09, 45.37], [-0.04, -0.76, 43.77], [-6.39, -1.09, 40.61], [-0.04, -0.76, 39.01], [-6.39, -1.09, 37.41], [-0.05, -0.75, 34.35], [-6.4, -1.09, 32.74], [-0.04, -0.75, 31.13], [3.42, -6.08, 53.24], [1.68, -5.75, 51.64], [3.41, -6.08, 50.04], [1.69, -5.75, 46.97], [3.42, -6.09, 45.37], [1.69, -5.75, 43.77], [3.42, -6.09, 40.61], [1.69, -5.75, 39.01], [3.42, -6.09, 37.41], [1.69, -5.75, 34.34], [3.42, -6.08, 32.74], [1.69, -5.74, 31.13], [1.11, -4.08, 53.24], [-0.62, -3.75, 51.64], [1.11, -4.08, 50.04], [-0.62, -3.75, 46.97], [1.11, -4.09, 45.37], [-0.62, -3.75, 43.77], [1.11, -4.09, 40.61], [-0.62, -3.75, 39.01], [1.11, -4.09, 37.41], [-0.62, -3.74, 34.34], [1.12, -4.08, 32.74], [-0.6, -3.74, 31.16], [-1.78, -5.08, 53.24], [-3.51, -4.75, 51.64], [-1.78, -5.08, 50.04], [-3.51, -4.75, 46.97], [-1.78, -5.09, 45.37], [-3.51, -4.75, 43.77], [-1.78, -5.09, 40.61], [-3.51, -4.75, 39.01], [-1.78, -5.09, 37.41], [-3.51, -4.74, 34.34], [-1.78, -5.07, 32.75], [-3.51, -4.75, 31.14]], "relaxed_positions_A": [[-2.05, -3.51, 7.24], [-4.03, -4.66, 9.11], [-0.01, -4.67, 9.07], [0.02, -2.32, 10.54], [-2.04, -5.84, 10.59], [-2.0, -3.49, 12.05], [2.0, -3.51, 12.05], [0.0, -4.66, 14.18], [-4.04, -4.66, 14.18], [-2.02, -5.83, 16.33], [0.0, -2.33, 16.33], [-4.04, -6.99, 17.82], [-2.02, -3.5, 17.82], [0.0, -4.66, 19.31], [-4.04, -4.66, 19.31], [0.0, -2.33, 21.46], [-2.02, -5.83, 21.46], [-2.02, -3.51, 23.56], [-4.02, -6.99, 23.57], [-4.04, -4.68, 25.08], [0.03, -4.66, 25.05], [-0.01, -2.34, 26.54], [-2.0, -5.84, 26.55], [-2.06, -3.51, 28.39], [-4.07, -0.02, 7.24], [-6.05, -1.16, 9.11], [-2.03, -1.17, 9.07], [2.03, -5.82, 10.54], [-4.06, -2.34, 10.59], [0.02, -6.98, 12.05], [-0.02, -0.01, 12.05], [-2.02, -1.17, 14.18], [-6.06, -1.17, 14.18], [-4.04, -2.33, 16.33], [2.02, -5.83, 16.33], [-6.06, -3.5, 17.82], [0.0, -6.99, 17.82], [-2.02, -1.17, 19.31], [-6.06, -1.17, 19.31], [2.02, -5.83, 21.46], [-4.04, -2.33, 21.46], [-4.05, -0.01, 23.57], [-6.04, -3.49, 23.57], [-6.08, -1.18, 25.1], [-2.0, -1.16, 25.04], [2.04, -5.83, 26.51], [-4.03, -2.33, 26.53], [0.1, -6.99, 28.39], [-4.09, -3.07, 53.38], [-5.82, -2.73, 51.77], [-4.09, -3.07, 50.17], [-5.82, -2.74, 47.1], [-4.09, -3.07, 45.5], [-5.82, -2.74, 43.9], [-4.09, -3.07, 40.74], [-5.82, -2.74, 39.14], [-4.09, -3.07, 37.54], [-5.82, -2.74, 34.42], [-4.1, -3.08, 32.8], [-5.82, -2.74, 31.19], [-1.2, -2.07, 53.38], [-2.94, -1.74, 51.77], [-1.21, -2.07, 50.17], [-2.93, -1.74, 47.1], [-1.2, -2.07, 45.5], [-2.93, -1.74, 43.9], [-1.2, -2.07, 40.74], [-2.93, -1.74, 39.14], [-1.2, -2.07, 37.54], [-2.94, -1.74, 34.41], [-1.2, -2.07, 32.8], [-2.94, -1.75, 31.2], [-3.51, -0.07, 53.38], [-1.21, -6.73, 51.77], [-3.51, -0.07, 50.17], [-1.2, -6.74, 47.1], [-3.51, -0.08, 45.5], [-1.2, -6.74, 43.9], [-3.51, -0.08, 40.74], [-1.2, -6.74, 39.14], [-3.51, -0.08, 37.54], [-1.21, -6.74, 34.41], [-3.52, -0.08, 32.81], [-1.22, -6.74, 31.22], [-6.4, -1.07, 53.38], [-0.05, -0.74, 51.77], [-6.4, -1.07, 50.17], [-0.05, -0.74, 47.1], [-6.4, -1.07, 45.5], [-0.05, -0.74, 43.9], [-6.4, -1.07, 40.74], [-0.05, -0.74, 39.14], [-6.4, -1.07, 37.54], [-0.05, -0.75, 34.41], [-6.41, -1.08, 32.81], [-0.05, -0.75, 31.19], [3.41, -6.06, 53.38], [1.68, -5.73, 51.77], [3.41, -6.06, 50.17], [1.68, -5.74, 47.1], [3.41, -6.07, 45.5], [1.68, -5.74, 43.9], [3.41, -6.07, 40.74], [1.68, -5.74, 39.14], [3.41, -6.07, 37.54], [1.68, -5.74, 34.41], [3.41, -6.08, 32.8], [1.68, -5.74, 31.2], [1.1, -4.07, 53.38], [-0.63, -3.73, 51.77], [1.1, -4.07, 50.17], [-0.63, -3.74, 47.1], [1.1, -4.07, 45.5], [-0.63, -3.74, 43.9], [1.1, -4.07, 40.74], [-0.63, -3.74, 39.14], [1.1, -4.07, 37.54], [-0.63, -3.74, 34.42], [1.11, -4.08, 32.81], [-0.62, -3.75, 31.21], [-1.78, -5.06, 53.38], [-3.51, -4.73, 51.77], [-1.78, -5.07, 50.17], [-3.51, -4.74, 47.1], [-1.78, -5.07, 45.5], [-3.51, -4.74, 43.9], [-1.78, -5.07, 40.74], [-3.51, -4.74, 39.14], [-1.78, -5.07, 37.54], [-3.52, -4.74, 34.41], [-1.79, -5.07, 32.81], [-3.52, -4.74, 31.2]], "largest_force_eV_per_A": 0.015}, "notes_on_the_results": {"warnings": ["KTbS₂'s bare levels, and so the dipole, are those of its partly filled plane, and may be far from a real surface's. So may the line-up, where the crystals hardly bond.", "The joined cell has next to no gap in r²SCAN, so the offsets depend on how the states there are filled."]}, "run_times": ["structure search with the learned potential PET-MAD and D3 (132 atoms): 176 s on 16 vCPUs (AMD EPYC).", "r²SCAN+rVV10 potentials and edges of a bulk crystal in our DFT code, 2 runs (4 to 6 atoms): 4 to 7 s each on 16 vCPUs (AMD EPYC).", "HSE06 band edges of a bulk crystal in our DFT code (4 atoms): 38 s on 16 vCPUs (Intel Xeon).", "HSE06 band edges of a bulk crystal in our DFT code (6 atoms): 10 s on 16 vCPUs (AMD EPYC).", "r²SCAN+rVV10 relaxation of a slab in our DFT code, 3 runs (48 to 132 atoms): 30 to 766 s each on 16 vCPUs (AMD EPYC, Intel Xeon).", "r²SCAN+rVV10 single point of a slab in our DFT code, 3 runs (48 to 132 atoms): 49 to 432 s each on 16 vCPUs (Intel Xeon)."]}